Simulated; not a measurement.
{"material": "P6/mmm TaB₂(10-11) on P4₂/nmc ZrO₂(100)", "family": "metals on semiconductors and insulators", "design": {"substrate": "ZrO2 P4_2/nmc", "film": "TaB2", "fit": 1}, "method": "One abrupt interface between two stoichiometric slabs in vacuum, at 0 K, with the film strained to the substrate. Indices are on the axes of each space group's standard setting. Each crystal was relaxed beforehand in r²SCAN+rVV10 in VASP. The learned potential PET-MAD ranked its faces and endings, and with D3 chose the arrangement, and but for magnetic metals and some other magnets set the film's thinning and inner displacements and each slab's far face, which DFT holds as they are. r²SCAN+rVV10 in our DFT code (PAW, 480 eV, dipole correction) relaxed up to 6 Å on each side of the interface, and the same atoms of each slab alone, for up to three pairs of endings. The values are those of the pair with the highest work of separation less the cost of its two cuts, which is the potential's less what the bare slabs gain in DFT. Band edges are those of the unstrained bulk crystals in HSE06, plus any spin–orbit shift from r²SCAN in VASP, lined up by the atoms' potentials in each slab's middle, and followed to the interface along any field there.", "check_against_measurements": {"summary": "The barriers were compared with published measurements on 249 pairs, whatever face was measured and with a pair's two barriers related by its measured gap, and were 0.45 eV off for electrons and 0.53 for holes (root mean square), with the largest misses on wide gaps. Their differences between two substrates under one metal beat predicting none, though for electrons only narrowly without the gaps of over 5 eV, but those between two metals on one substrate didn't: they were 0.44 eV off against 0.38, though 70% of those measured at 0.2 eV or more had the right sign. The works were compared with those of 62 pairs, mostly from liquid drops on ceramics or glass and then raised by 28% (the median by which the solid metals' calculated surface energies exceed their liquids' measured surface tensions), and were 0.76 J/m² too high on average, most of all on nitrides, SiC and diamond, and their differences were worse than predicting none (1.04 against 0.54 J/m²). The dipole is unchecked. Where two metals' barriers were calculated to differ by 0.65 eV or more, the measured difference was typically a third of that, so a ranking of metals is the calculation's, and may not hold in real contacts. The 25 electron barriers that were calculated at 0.6 eV or less, with 1.5 eV or more for holes, were 0.5 eV too low on average. About a fifth of the library was added after this comparison: most of its magnets, ordered alloys and semimetals, every crystal of over 24 atoms, and those with Pr, Nd or a noble gas. Eleven electron barriers with those metals, seven of them Cr's, were then 0.77 eV off, or 0.43 without Cr on BN, which was 2.2 eV too low. Three more were stopped unfinished.", "properties": {"electron barrier": {"bar": "missed, with an error in a change of substrate of 0.63 eV, against a bar of 0.40 and 1.31 for predicting no change", "least_change_taken_as_resolved": "0.65 eV"}, "hole barrier": {"bar": "missed, with an error in a change of substrate of 0.80 eV, against a bar of 0.40 and 1.71 for predicting no change", "least_change_taken_as_resolved": "0.8 eV"}}, "failed": {"a barrier's change between two metals on one substrate": "an error of 0.44 eV, against a bar of 0.40 and 0.38 for predicting no change", "work of separation": "an error in a change of 1.04 J/m², against a bar of 0.45 and 0.54 for predicting no change"}}, "known_limit": "Against measurements of liquid metals on crystals with a gap, this method's works of separation did worse than predicting no change. They are those of ideal, clean faces, and can be many times the measured ones, above all on diamond, SiC and nitrides.", "warnings": ["Nothing tests how far the two crystals would react in time, or whether this interface could be grown. Other faces, endings or oxygen contents can give very different values."], "caution": "Some of these results are doubtful; see the notes after them.", "substrate": {"formula": "ZrO2", "space_group": "P4_2/nmc", "lattice_lengths_A": [3.596, 3.596, 5.201], "face": "(100)", "cells_in_the_ending": 1, "outer_planes_before_relaxing": "ZrO₂, ZrO₂ at 1.8 Å", "on_the_relaxed_bare_face": "each element's outermost atom lies at a depth of 0.0 Å for O and 0.3 Å for Zr", "hse06_gap_eV": 5.69, "r2scan_rvv10_gap_without_spin_orbit_coupling_eV": 4.58, "spin_orbit_coupling_included": true, "bare_ionisation_energy_eV": 7.11, "bare_electron_affinity_eV": 1.42}, "film": {"formula": "TaB2", "space_group": "P6/mmm", "lattice_lengths_A": [3.082, 3.082, 3.31], "face": "(10-11)", "cells_in_the_ending": 1, "outer_planes_before_relaxing": "B, Ta at 0.3 Å, B at 0.7 Å, B at 2.1 Å", "on_the_relaxed_bare_face": "each element's outermost atom lies at a depth of 0.0 Å for B and 0.4 Å for Ta", "note": "The lattice lengths are the unstrained crystal's, and the bare levels the strained film's.", "bare_work_function_eV": 4.55}, "fit": "4 cells of TaB₂(10-11) on 3 of ZrO₂(100), with [1-210] along [011], in 56.1 Å² and 171 atoms; the film is strained by +4.9% and +2.1% in the plane and −0.9% along its normal", "values": {"electron_barrier_eV": 1.59, "hole_barrier_eV": 4.1, "work_of_separation_J_per_m2": 1.68, "shortest_distance_across_A": 2.02, "interface_dipole_eV": 1.54}, "standard_errors": {}, "definitions": {"electron_barrier_eV": "The substrate's conduction edge less the Fermi level.", "hole_barrier_eV": "The Fermi level less the substrate's valence edge.", "work_of_separation_J_per_m2": "The energy to part the interface into two relaxed slabs, with the film still strained.", "shortest_distance_across_A": "The shortest distance between an atom of the substrate and one of the film.", "interface_dipole_eV": "How far joining raises the film's levels against the substrate's, from where a common vacuum level puts them."}, "search": ["the learned potential PET-MAD, with D3's dispersion, relaxed 32 placings, and has a work of separation of 1.91 J/m² for this one", "ZrO₂ ends, before relaxing and in one cell of its face, in ZrO₂, ZrO₂ at 1.8 Å", "TaB₂ ends, before relaxing and in one cell of its face, in B, Ta at 0.3 Å, B at 0.7 Å, B at 2.1 Å"], "other_endings": [], "bonding": "shortest distance across 2.02 Å (Ta–O, the film's atom first); contacts within 1.17 times their covalent radii and 0.7 Å of both atoms' shortest: Ta–O 7.1 per nm² at 2.02–2.32 Å, B–Zr 7.1 per nm² at 2.42–2.73 Å", "structure": {"cell_A": [[3.596, 5.201, 0.0], [-7.192, 5.201, 0.0], [0.0, 0.0, 44.8]], "symbols": "Zr O O Zr O O Zr O O Zr O O Zr O O Zr O O Zr O O Zr O O Zr O O Zr O O Zr O O Zr O O Zr O O Zr O O Zr O O Zr O O Zr O O Zr O O Zr O O Zr O O Zr O O Zr O O Zr O O Zr O O Zr O O Zr O O Zr O O Zr O O Zr O O Zr O O Zr O O Zr O O Zr O O B Ta B B Ta B B Ta B B Ta B B Ta B B Ta B B Ta B B Ta B B Ta B B Ta B B Ta B B Ta B B Ta B B Ta B B Ta B B Ta B B Ta B B Ta B B Ta B B Ta B B Ta B B Ta B B Ta B B Ta B", "substrate_atoms": 99, "positions_from_the_learned_potential_A": [[-3.6, 7.31, 7.18], [-1.8, 6.18, 6.84], [-1.8, 8.63, 6.9], [-1.8, 4.76, 8.45], [-3.59, 5.95, 8.7], [-3.6, 8.59, 8.73], [-3.59, 7.75, 10.67], [-1.8, 6.8, 10.67], [-5.4, 4.19, 10.51], [-1.8, 5.2, 12.35], [-3.6, 6.24, 12.35], [-3.6, 8.84, 12.35], [-3.6, 7.8, 14.15], [-1.8, 6.76, 14.15], [-5.39, 4.16, 14.15], [-1.8, 5.2, 15.95], [-3.6, 6.24, 15.95], [-3.6, 8.84, 15.95], [-3.6, 7.8, 17.75], [-1.8, 6.76, 17.75], [-5.39, 4.16, 17.75], [-1.8, 5.2, 19.55], [-3.6, 6.24, 19.55], [-3.6, 8.84, 19.55], [-3.61, 7.87, 21.38], [-1.72, 6.7, 21.43], [-5.48, 4.09, 21.29], [-1.92, 5.19, 23.17], [-3.56, 6.38, 23.04], [-3.51, 8.94, 23.47], [-3.79, 7.56, 25.11], [-3.17, 5.5, 25.39], [-1.68, 7.81, 25.32], [-0.0, 2.11, 7.18], [-5.39, 6.18, 6.84], [1.8, 3.43, 6.9], [-5.39, 4.76, 8.45], [0.0, 0.75, 8.7], [-0.0, 3.39, 8.73], [0.0, 2.55, 10.67], [-5.39, 6.8, 10.67], [1.8, 4.19, 10.51], [-5.39, 5.2, 12.35], [0.0, 1.04, 12.35], [0.0, 3.64, 12.35], [0.0, 2.6, 14.15], [-5.39, 6.76, 14.15], [1.8, 4.16, 14.15], [-5.39, 5.2, 15.95], [0.0, 1.04, 15.95], [0.0, 3.64, 15.95], [0.0, 2.6, 17.75], [-5.39, 6.76, 17.75], [1.8, 4.16, 17.75], [-5.39, 5.2, 19.55], [0.0, 1.04, 19.55], [0.0, 3.64, 19.55], [-0.15, 2.48, 21.26], [-5.41, 6.72, 21.36], [2.18, 4.26, 21.39], [-5.4, 5.26, 23.0], [-0.12, 1.06, 22.96], [0.37, 3.58, 22.9], [0.07, 2.44, 24.62], [-5.48, 6.4, 24.66], [1.53, 3.82, 25.19], [-0.0, 7.31, 7.18], [1.8, 6.18, 6.84], [-1.8, 3.43, 6.9], [1.8, 4.76, 8.45], [0.0, 5.95, 8.7], [-3.6, 3.39, 8.73], [0.0, 7.75, 10.67], [-1.8, 1.6, 10.67], [-1.8, 4.19, 10.51], [1.8, 5.2, 12.35], [0.0, 6.24, 12.35], [-3.6, 3.64, 12.35], [-3.6, 2.6, 14.15], [-1.8, 1.56, 14.15], [-1.8, 4.16, 14.15], [1.8, 5.2, 15.95], [0.0, 6.24, 15.95], [-3.6, 3.64, 15.95], [-3.6, 2.6, 17.75], [-1.8, 1.56, 17.75], [-1.8, 4.16, 17.75], [1.8, 5.2, 19.55], [0.0, 6.24, 19.55], [-3.6, 3.64, 19.55], [-0.06, 7.84, 21.29], [-1.96, 1.54, 21.38], [-1.82, 4.12, 21.42], [1.84, 5.0, 23.35], [-0.03, 6.11, 23.6], [-3.82, 3.71, 23.17], [-3.26, 2.5, 24.88], [-1.44, 1.18, 25.25], [-1.62, 3.64, 24.45], [-2.25, 2.43, 37.96], [1.94, 5.24, 37.58], [-0.1, 6.72, 37.64], [-1.05, 7.4, 35.96], [-2.21, 2.39, 35.6], [-4.24, 3.86, 35.28], [1.09, 5.86, 33.9], [-0.94, 7.34, 33.56], [-2.07, 2.3, 33.22], [-3.02, 2.99, 31.85], [1.26, 5.75, 31.5], [-0.78, 7.23, 31.16], [-0.84, 1.41, 29.77], [-2.87, 2.89, 29.47], [1.39, 5.65, 29.09], [0.43, 6.33, 27.62], [-0.77, 1.28, 27.4], [-2.79, 2.83, 27.21], [-4.95, 6.33, 37.96], [-4.35, 3.94, 37.58], [-6.39, 5.42, 37.64], [-0.15, 0.9, 35.96], [-4.9, 6.29, 35.6], [0.26, 2.56, 35.28], [-5.2, 4.56, 33.9], [-0.05, 0.84, 33.56], [-4.77, 6.2, 33.22], [-5.71, 6.89, 31.85], [-5.03, 4.45, 31.5], [0.11, 0.72, 31.16], [-3.52, 5.31, 29.77], [-5.59, 6.8, 29.46], [-4.9, 4.37, 29.08], [-5.83, 5.05, 27.59], [-3.31, 5.23, 27.3], [-5.49, 6.71, 27.14], [-0.45, 5.03, 37.96], [0.14, 2.64, 37.58], [-1.9, 4.12, 37.64], [-2.84, 4.8, 35.96], [-0.41, 4.99, 35.6], [-2.44, 6.46, 35.28], [-0.7, 3.26, 33.9], [-2.74, 4.74, 33.56], [-0.27, 4.9, 33.22], [-1.22, 5.59, 31.85], [-0.54, 3.14, 31.49], [-2.58, 4.62, 31.16], [0.96, 4.01, 29.77], [-1.07, 5.5, 29.48], [-0.41, 3.05, 29.06], [-1.32, 3.73, 27.56], [1.15, 3.91, 27.36], [-0.9, 5.37, 27.16], [-3.15, 8.93, 37.96], [-2.56, 6.54, 37.58], [-4.59, 8.02, 37.64], [1.65, 3.5, 35.96], [-3.1, 8.89, 35.6], [2.06, 5.16, 35.28], [-3.4, 7.16, 33.9], [1.75, 3.44, 33.56], [-2.97, 8.8, 33.22], [-3.91, 9.49, 31.85], [-3.24, 7.04, 31.5], [1.91, 3.33, 31.15], [-1.73, 7.92, 29.79], [-3.76, 9.39, 29.45], [-3.11, 6.95, 29.08], [-4.06, 7.63, 27.64], [-1.59, 7.83, 27.42], [-3.62, 9.29, 27.15]], "relaxed_positions_A": [[-3.6, 7.31, 7.18], [-1.8, 6.18, 6.84], [-1.8, 8.63, 6.9], [-1.8, 4.76, 8.45], [-3.59, 5.95, 8.7], [-3.6, 8.59, 8.73], [-3.59, 7.75, 10.67], [-1.8, 6.8, 10.67], [-5.4, 4.19, 10.51], [-1.8, 5.2, 12.35], [-3.6, 6.24, 12.35], [-3.6, 8.84, 12.35], [-3.6, 7.8, 14.15], [-1.8, 6.76, 14.15], [-5.39, 4.16, 14.15], [-1.8, 5.2, 15.95], [-3.6, 6.24, 15.95], [-3.6, 8.84, 15.95], [-3.6, 7.8, 17.75], [-1.8, 6.76, 17.75], [-5.39, 4.16, 17.75], [-1.8, 5.2, 19.55], [-3.6, 6.24, 19.55], [-3.6, 8.84, 19.55], [-3.61, 7.9, 21.42], [-1.74, 6.74, 21.39], [-5.49, 4.11, 21.28], [-1.92, 5.21, 23.2], [-3.56, 6.38, 23.04], [-3.5, 8.93, 23.48], [-3.75, 7.46, 25.17], [-3.19, 5.46, 25.38], [-1.66, 7.78, 25.34], [-0.0, 2.11, 7.18], [-5.39, 6.18, 6.84], [1.8, 3.43, 6.9], [-5.39, 4.76, 8.45], [0.0, 0.75, 8.7], [-0.0, 3.39, 8.73], [0.0, 2.55, 10.67], [-5.39, 6.8, 10.67], [1.8, 4.19, 10.51], [-5.39, 5.2, 12.35], [0.0, 1.04, 12.35], [0.0, 3.64, 12.35], [0.0, 2.6, 14.15], [-5.39, 6.76, 14.15], [1.8, 4.16, 14.15], [-5.39, 5.2, 15.95], [0.0, 1.04, 15.95], [0.0, 3.64, 15.95], [0.0, 2.6, 17.75], [-5.39, 6.76, 17.75], [1.8, 4.16, 17.75], [-5.39, 5.2, 19.55], [0.0, 1.04, 19.55], [0.0, 3.64, 19.55], [-0.12, 2.5, 21.27], [-5.41, 6.73, 21.36], [2.15, 4.28, 21.4], [-5.41, 5.26, 23.01], [-0.17, 1.06, 22.95], [0.4, 3.58, 22.93], [0.06, 2.43, 24.62], [-5.51, 6.39, 24.65], [1.5, 3.8, 25.24], [-0.0, 7.31, 7.18], [1.8, 6.18, 6.84], [-1.8, 3.43, 6.9], [1.8, 4.76, 8.45], [0.0, 5.95, 8.7], [-3.6, 3.39, 8.73], [0.0, 7.75, 10.67], [-1.8, 1.6, 10.67], [-1.8, 4.19, 10.51], [1.8, 5.2, 12.35], [0.0, 6.24, 12.35], [-3.6, 3.64, 12.35], [-3.6, 2.6, 14.15], [-1.8, 1.56, 14.15], [-1.8, 4.16, 14.15], [1.8, 5.2, 15.95], [0.0, 6.24, 15.95], [-3.6, 3.64, 15.95], [-3.6, 2.6, 17.75], [-1.8, 1.56, 17.75], [-1.8, 4.16, 17.75], [1.8, 5.2, 19.55], [0.0, 6.24, 19.55], [-3.6, 3.64, 19.55], [-0.06, 7.84, 21.32], [-1.93, 1.61, 21.23], [-1.81, 4.16, 21.43], [1.87, 4.95, 23.48], [-0.0, 6.15, 23.53], [-3.84, 3.72, 23.17], [-3.27, 2.52, 24.87], [-1.44, 1.16, 25.24], [-1.62, 3.64, 24.43], [-2.16, 2.37, 37.99], [2.03, 5.18, 37.61], [-0.01, 6.66, 37.66], [-0.95, 7.34, 35.99], [-2.11, 2.33, 35.62], [-4.15, 3.8, 35.31], [1.18, 5.8, 33.93], [-0.85, 7.27, 33.59], [-1.98, 2.24, 33.24], [-2.92, 2.92, 31.88], [1.33, 5.71, 31.53], [-0.71, 7.18, 31.19], [-0.78, 1.36, 29.81], [-2.83, 2.84, 29.49], [1.44, 5.61, 29.13], [0.46, 6.29, 27.63], [-0.76, 1.27, 27.45], [-2.76, 2.8, 27.23], [-4.86, 6.27, 37.99], [-4.26, 3.87, 37.61], [-6.3, 5.36, 37.66], [-0.06, 0.84, 35.99], [-4.81, 6.23, 35.62], [0.35, 2.5, 35.31], [-5.11, 4.5, 33.93], [0.05, 0.77, 33.59], [-4.68, 6.14, 33.24], [-5.62, 6.82, 31.88], [-4.97, 4.41, 31.55], [0.19, 0.67, 31.19], [-3.46, 5.26, 29.8], [-5.53, 6.75, 29.49], [-4.84, 4.32, 29.13], [-5.81, 5.02, 27.55], [-3.32, 5.23, 27.38], [-5.43, 6.67, 27.18], [-0.36, 4.97, 37.99], [0.23, 2.57, 37.61], [-1.81, 4.06, 37.66], [-2.75, 4.74, 35.99], [-0.32, 4.93, 35.62], [-2.35, 6.4, 35.31], [-0.61, 3.2, 33.93], [-2.65, 4.67, 33.59], [-0.18, 4.84, 33.24], [-1.13, 5.52, 31.88], [-0.47, 3.1, 31.53], [-2.51, 4.57, 31.2], [1.02, 3.96, 29.8], [-1.02, 5.44, 29.51], [-0.36, 3.0, 29.09], [-1.3, 3.7, 27.5], [1.15, 3.88, 27.42], [-0.88, 5.34, 27.18], [-3.06, 8.87, 37.99], [-2.47, 6.48, 37.61], [-4.5, 7.96, 37.66], [1.74, 3.44, 35.99], [-3.01, 8.83, 35.62], [2.15, 5.1, 35.31], [-3.31, 7.1, 33.93], [1.84, 3.37, 33.59], [-2.88, 8.74, 33.24], [-3.82, 9.42, 31.88], [-3.16, 7.0, 31.54], [1.99, 3.27, 31.18], [-1.67, 7.87, 29.83], [-3.7, 9.34, 29.48], [-3.04, 6.91, 29.13], [-4.02, 7.61, 27.66], [-1.59, 7.82, 27.45], [-3.61, 9.26, 27.16]], "largest_force_eV_per_A": 0.046}, "notes_on_the_results": {"warnings": ["The joined cell has rearranged, moving an atom of O in ZrO₂ by 2.0 Å, and another search could end elsewhere."]}, "run_times": ["structure search with the learned potential PET-MAD and D3 (171 atoms): 372 s on 16 vCPUs (AMD EPYC).", "r²SCAN+rVV10 potentials and edges of a bulk crystal in our DFT code (6 atoms): 4 s on 16 vCPUs (AMD EPYC).", "HSE06 band edges of a bulk crystal in our DFT code (6 atoms): 6 s on 16 vCPUs (AMD EPYC).", "r²SCAN+rVV10 relaxation of a slab in our DFT code, 3 runs (72 to 171 atoms): 63 to 720 s each on 16 vCPUs (AMD EPYC, Intel Xeon).", "r²SCAN+rVV10 single point of a slab in our DFT code, 3 runs (72 to 171 atoms): 82 to 408 s each on 16 vCPUs (Intel Xeon)."]}